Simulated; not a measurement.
{"material": "amorphous Si₅₉Al₄₁ oxide", "family": "silicate, aluminate and oxynitride glasses", "design": {"Al": 41, "Mg": 0, "Sr": 0, "La": 0, "Y": 0, "Sc": 0, "Ta": 0, "Ti": 0, "nitrogen": 0}, "nominal_atomic_percent": {"Si": 21.11, "Al": 14.67, "O": 64.22}, "method": "One small cell of this glass, which a learned potential quenched from the melt. r²SCAN in the DFT code relaxed the atoms without spin, in a cell whose volume the potential had set, and HSE06 was run on the result. A gap lies between a cell's highest filled and lowest empty levels at Γ, so tail and defect states count. The formation energy is from the elements' crystals and O₂ and N₂ molecules, with no correction. The quench is many orders of magnitude faster than any real melt's, and the glass has no hydrogen or pores, so a deposited film may be denser or lighter. This composition may crystallise or unmix when it is really melted.", "check_against_measurements": "None of these values has been checked against measurements.", "atoms_in_the_cell": {"Al": 12, "O": 52, "Si": 17}, "shows_crystalline_order": false, "formation_energy_ev_per_atom": -2.944, "r2scan_gap_ev": 4.739, "hse06_gap_ev": 5.857, "relaxation": {"converged": true, "steps": 6, "energy_change_ev": -0.082, "largest_force_left_ev_per_angstrom": 0.043}, "structure_from_the_learned_potential": {"cubic_cell_side_angstrom": 10.389, "positions_angstrom": {"Al": [[1.012, 8.735, 0.518], [6.929, 9.403, 7.769], [0.309, 8.004, 3.6], [6.886, 2.139, 1.723], [7.929, 7.109, 3.749], [6.025, 9.733, 0.672], [5.874, 7.126, 1.346], [3.18, 8.577, 2.232], [3.255, 0.609, 1.356], [4.809, 5.311, 9.284], [0.164, 3.086, 6.018], [8.832, 10.036, 2.193]], "O": [[1.611, 3.037, 9.866], [8.608, 4.7, 9.933], [4.749, 6.578, 5.534], [5.733, 8.614, 6.814], [8.136, 3.175, 7.867], [7.327, 2.39, 0.052], [3.623, 7.321, 3.306], [8.337, 7.22, 5.452], [1.328, 8.253, 9.263], [4.858, 1.403, 7.858], [1.272, 3.602, 7.234], [0.757, 5.321, 9.159], [1.946, 1.609, 1.58], [6.218, 6.92, 3.177], [5.903, 9.792, 9.24], [5.106, 6.566, 8.181], [7.091, 5.231, 6.474], [0.538, 9.32, 4.661], [4.998, 0.739, 5.162], [6.162, 4.119, 8.735], [8.632, 5.546, 3.35], [10.339, 3.467, 4.111], [3.64, 10.337, 3.002], [0.135, 3.404, 1.639], [3.482, 2.497, 3.876], [4.587, 4.868, 3.55], [7.162, 0.283, 1.715], [6.044, 2.873, 6.175], [9.796, 0.971, 2.773], [3.318, 4.601, 8.77], [3.1, 7.933, 7.148], [4.878, 8.587, 1.384], [9.53, 7.052, 10.337], [1.299, 8.076, 2.155], [7.228, 8.211, 0.659], [9.568, 4.831, 5.823], [2.42, 0.614, 5.307], [5.291, 2.72, 2.079], [4.629, 0.8, 0.253], [0.573, 6.326, 4.125], [2.554, 9.531, 0.813], [3.198, 10.033, 8.675], [9.058, 6.314, 7.904], [1.109, 9.721, 7.156], [0.013, 1.387, 5.872], [8.925, 8.436, 3.057], [9.632, 9.437, 0.631], [8.287, 8.859, 8.699], [5.348, 5.783, 0.467], [7.084, 0.479, 6.852], [2.858, 3.981, 1.753], [8.096, 2.867, 2.723]], "Si": [[0.936, 0.059, 5.717], [2.163, 8.917, 8.063], [3.626, 0.952, 4.331], [8.514, 5.995, 6.446], [1.641, 3.083, 1.088], [7.647, 3.533, 9.427], [4.663, 7.435, 6.929], [9.641, 5.797, 9.316], [6.785, 3.844, 7.176], [4.096, 3.543, 2.768], [5.767, 1.284, 6.472], [4.746, 6.411, 3.951], [9.663, 2.575, 2.763], [9.921, 5.129, 4.178], [1.795, 4.14, 8.675], [8.63, 8.388, 10.17], [4.564, 0.358, 9.031]]}}, "structure_relaxed_by_dft": {"cubic_cell_side_angstrom": 10.389, "positions_angstrom": {"Al": [[1.02, 8.76, 0.527], [6.948, 9.409, 7.753], [0.311, 7.998, 3.619], [6.865, 2.153, 1.715], [7.906, 7.108, 3.774], [6.026, 9.748, 0.67], [5.879, 7.137, 1.343], [3.185, 8.597, 2.248], [3.27, 0.619, 1.344], [4.821, 5.35, 9.278], [0.177, 3.093, 6.02], [8.824, 10.025, 2.195]], "O": [[1.651, 3.076, 9.863], [8.642, 4.626, 9.964], [4.771, 6.604, 5.544], [5.707, 8.676, 6.799], [8.121, 3.147, 7.862], [7.283, 2.375, 0.03], [3.603, 7.31, 3.303], [8.318, 7.217, 5.482], [1.325, 8.252, 9.282], [4.848, 1.373, 7.839], [1.279, 3.605, 7.238], [0.749, 5.34, 9.145], [1.97, 1.629, 1.576], [6.206, 6.939, 3.177], [5.941, 9.796, 9.236], [5.165, 6.616, 8.191], [7.079, 5.181, 6.418], [0.537, 9.315, 4.686], [5.022, 0.728, 5.14], [6.17, 4.135, 8.72], [8.585, 5.539, 3.373], [10.324, 3.471, 4.091], [3.641, 10.352, 2.997], [0.145, 3.396, 1.614], [3.465, 2.503, 3.887], [4.615, 4.864, 3.569], [7.158, 0.298, 1.728], [6.018, 2.855, 6.17], [9.806, 0.966, 2.742], [3.315, 4.68, 8.748], [3.096, 7.921, 7.165], [4.88, 8.593, 1.382], [9.483, 7.012, 10.344], [1.288, 8.103, 2.168], [7.23, 8.225, 0.659], [9.576, 4.828, 5.827], [2.448, 0.581, 5.32], [5.262, 2.72, 2.076], [4.645, 0.778, 0.242], [0.547, 6.317, 4.12], [2.563, 9.538, 0.824], [3.225, 9.99, 8.701], [8.98, 6.25, 7.929], [1.111, 9.739, 7.184], [0.037, 1.394, 5.854], [8.912, 8.433, 3.084], [9.622, 9.416, 0.628], [8.306, 8.833, 8.679], [5.36, 5.784, 0.477], [7.114, 0.499, 6.848], [2.861, 4.011, 1.767], [8.102, 2.875, 2.68]], "Si": [[0.959, 0.058, 5.734], [2.167, 8.91, 8.075], [3.634, 0.953, 4.336], [8.488, 5.967, 6.449], [1.666, 3.1, 1.088], [7.637, 3.511, 9.411], [4.665, 7.463, 6.941], [9.623, 5.76, 9.326], [6.776, 3.817, 7.166], [4.081, 3.555, 2.789], [5.769, 1.263, 6.468], [4.734, 6.421, 3.962], [9.665, 2.571, 2.728], [9.895, 5.124, 4.174], [1.806, 4.172, 8.664], [8.626, 8.371, 10.156], [4.582, 0.328, 9.025]]}}, "run_times": ["a learned potential's quench at 7 K/ps in LAMMPS, 4 melts to a run, 4 runs (397 to 402 atoms): 3,123 to 3,152 s each on 4 vCPUs (AMD EPYC).", "a learned potential's quench of 6 small cells in LAMMPS (81 atoms): 163 s on 4 vCPUs (AMD EPYC).", "r²SCAN relaxation, 6 runs (81 atoms): 20 to 29 s each on 16 vCPUs (AMD EPYC, Intel Xeon).", "r²SCAN single point, 6 runs (81 atoms): 6 to 12 s each on 16 vCPUs (AMD EPYC, Intel Xeon).", "HSE06 single point, 6 runs (81 atoms): 12 to 30 s each on 16 vCPUs (AMD EPYC, Intel Xeon)."]}